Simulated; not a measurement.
{"property": "ideal shear strength", "host": "Ti5Si3", "host_structure": "Mn5Si3-type", "load": "shear on (0 1 -1 0) along [2 -1 -1 0]", "series": ["Ideal strengths of Mn5Si3-type Ti5Si3", "The ideal strength of Mn5Si3-type crystals in shear on (0 1 -1 0) along [2 -1 -1 0]"], "definition": "The crystal's (0 1 -1 0) planes, whose normal is z, are sheared evenly towards [2 -1 -1 0], which is x, with its atoms and the other five stresses relaxed. The ideal strength is the first peak of the true stress against the engineering strain, along a path that keeps the cell's periodicity and the symmetry that the load leaves. It is an upper bound for a crystal with no defects, and real ones usually fail far below it.", "method": "r²SCAN, PBEsol and RPBE each relaxed the crystal and followed its own path, in VASP 6.6.1 (a patched build), in a cell of 16 atoms with 576 k-points and Methfessel–Paxton smearing of 0.2 eV. All values are from plane waves to 600 eV and the PAW datasets Ti_sv_GW and Si. Stresses were corrected for the basis's Pulay stress. An optimiser of ours relaxed whatever the load's symmetry leaves free, until what was left should change the stress by about 1% or 0.02 GPa, though a point, even the peak, can be some 6% high where the crystal is about to give way. The highest point was then nudged, within that symmetry, and relaxed again more tightly. A fall of under 2% or 0.12 GPa isn't counted as a peak. The peak is the highest calculated point, so its strain can be off by half a step, and its stress can be about 2% low. The runs had no spin. r²SCAN's path was tested near its highest stress, and further back if it was unstable there. The test took the phonons by finite displacements (Phonopy), at Γ alone, and long waves in every direction from the elastic constants under that stress. It misses instabilities at other wavevectors, and any that has healed by that strain. Wavevectors are in the conventional cell's reciprocal vectors. There is no spin–orbit coupling, zero-point motion or temperature.", "known_errors": "On the cases calculated so far, the main method missed its check against published measurements, most of them taken from abstracts or at second hand: a crystal's lowest limit in shear differed from the stress at an indenter's first pop-in by 38% (1.9 GPa) at the median of 22 crystals, and was the higher in 12, and the order was right in 83% of the pairs whose measurements differ by over 30%. In a sample of cases, a finer k-mesh with less smearing moved most peaks by under 1%, but several metals' by up to 7%. Where a curve pauses, the mesh can also decide whether that pause counts as the first peak, and so change the value severalfold. Single points in a second code, our DFT code, on the same structures gave most peak stresses within 2%, and all over 1 GPa within 6%. A metal's first slope is less certain than its peak. ", "doubts": ["Some of these results are doubtful; see the notes after them."], "peak_stress_GPa": {"r2SCAN": 22.0, "PBEsol": 21.6, "RPBE": 19.5}, "agreement": "The methods span 2.5 GPa, or 12% of their mean size.", "strain_at_the_peak_percent": {"r2SCAN": 28.0, "PBEsol": 28.0, "RPBE": 28.0}, "how_the_path_ends": {"r2SCAN, PBEsol and RPBE": "The stress passes through a smooth peak."}, "earlier_instability": "In r²SCAN no tested phonon or long wave is clearly unstable at a strain of 28.0%, where the stress is 100% of its highest.", "peak_stress_over_modulus_under_this_load_r2SCAN": 0.241, "unstrained_crystal": {"space_group": "P6_3/mcm (193)", "conventional_cell_to_which_the_indices_refer": {"r2SCAN": {"a_ang": 7.446, "c_ang": 5.111, "gamma": 120.0}, "PBEsol": {"a_ang": 7.407, "c_ang": 5.069, "gamma": 120.0}, "RPBE": {"a_ang": 7.516, "c_ang": 5.17, "gamma": 120.0}}, "modulus_under_this_load_from_the_elastic_constants_r2SCAN_GPa": 92, "the_same_from_a_parabola_through_the_path's_first_three_points_r2SCAN_GPa": 91, "structure_r2SCAN": {"cell_ang": [[7.446, 0.0, 0.0], [-3.723, 0.0, 6.448], [0.0, -5.111, 0.0]], "atoms_ang": ["Ti 0.000 0.000 4.299", "Ti 3.723 -2.555 2.149", "Ti 3.723 0.000 2.149", "Ti 0.000 -2.555 4.299", "Ti 1.867 -1.278 0.000", "Ti -0.934 -1.278 1.617", "Ti 2.789 -1.278 4.831", "Ti 5.579 -3.833 0.000", "Ti -2.789 -3.833 4.831", "Ti 0.934 -3.833 1.617", "Si 4.528 -1.278 0.000", "Si -2.264 -1.278 3.921", "Si 1.459 -1.278 2.527", "Si 2.918 -3.833 0.000", "Si -1.459 -3.833 2.527", "Si 2.264 -3.833 3.921"]}}, "path_r2SCAN": {"columns": ["strain_percent", "stress_GPa", "energy_meV_per_atom", "volume_change_percent", "strain_along_z_percent", "the_Ti–Ti_bond_that_stretches_most_ang"], "rows": ["0.0 | 0.0 | 0.0 | 0.0 | 0.0 | 3.114", "1.4 | 1.28 | 0.9 | 0.0 | 0.0 | 3.14", "3.5 | 3.22 | 5.4 | 0.1 | 0.1 | 3.18", "7.0 | 6.51 | 21.7 | 0.2 | 0.2 | 3.252", "10.5 | 9.8 | 49.2 | 0.5 | 0.6 | 3.331", "14.0 | 13.0 | 87.6 | 0.8 | 1.0 | 3.411", "17.5 | 16.0 | 136.6 | 1.3 | 1.5 | 3.488", "21.0 | 18.7 | 195.3 | 2.0 | 2.2 | 3.563", "24.5 | 20.9 | 262.5 | 2.7 | 3.0 | 3.635", "28.0 | 22.0 | 337.0 | 3.7 | 4.0 | 3.689", "29.8 | 21.9 | 375.2 | 4.4 | 4.5 | 3.691"]}, "tests_of_stability_r2SCAN": {"columns": ["strain_percent", "lowest_phonon", "stiffness_of_the_softest_long_wave_GPa"], "rows": ["28.0 | 1.58 THz at Γ | 12.2"]}, "path_PBEsol_strain_percent_and_stress_GPa": "0.0 0.0; 1.4 1.24; 3.5 3.13; 7.0 6.33; 10.5 9.56; 14.0 12.8; 17.5 15.7; 21.0 18.3; 24.5 20.4; 28.0 21.6; 28.9 21.6; 29.3 21.6; 29.8 21.4; 30.2 21.1; 30.6 21.7", "path_RPBE_strain_percent_and_stress_GPa": "0.0 0.0; 1.4 1.15; 3.5 2.89; 7.0 5.83; 10.5 8.79; 14.0 11.7; 17.5 14.3; 21.0 16.7; 24.5 18.6; 28.0 19.5; 29.8 19.4", "at_the_highest_stress_r2SCAN": {"space_group": "P2_1/m (11)", "stresses_xx_yy_zz_yz_xz_xy_GPa_tension_positive": [-0.03, 0.02, -0.02, 0.0, 22.0, 0.0], "bonds_in_the_cell_with_their_lengths_unstrained_and_here_ang": ["4 Ti–Ti: 3.11 to 3.69", "4 Ti–Ti: 3.11 to 3.64", "2 Si–Si: 3.02 to 3.45", "4 Ti–Si: 2.63 to 2.98", "2 Ti–Si: 2.56 to 2.90", "4 Ti–Si: 2.63 to 2.90", "2 Ti–Si: 2.66 to 2.92", "17 more sets", "2 Ti–Si: 2.56 to 2.44", "2 Ti–Si: 2.56 to 2.39", "8 Ti–Ti: 3.11 to 2.83"], "new_neighbours_ang": ["2 Ti–Ti: 2.70"], "structure": {"cell_ang": [[7.353, 0.0, 0.0], [-1.871, 0.0, 6.705], [0.0, -5.16, 0.0]], "atoms_ang": ["Ti 1.183 0.000 4.481", "Ti 4.299 -2.580 2.223", "Ti 4.299 0.000 2.223", "Ti 1.183 -2.580 4.481", "Ti 1.724 -1.290 -0.082", "Ti -0.465 -1.290 1.499", "Ti 3.892 -1.290 4.710", "Ti 5.629 -3.870 0.082", "Ti -1.406 -3.870 5.206", "Ti 1.590 -3.870 1.995", "Si 4.421 -1.290 -0.018", "Si -1.108 -1.290 4.067", "Si 2.033 -1.290 2.454", "Si 2.933 -3.870 0.018", "Si -0.764 -3.870 2.638", "Si 3.450 -3.870 4.250"]}}, "notes_on_the_results": {"doubts": ["At the highest stress, r²SCAN has a state with moments of up to 0.27 μB that is 1.5 meV an atom lower. On the same structure its stress is about 22.2 GPa, against 22.0 without spin."]}, "run_times": ["r²SCAN relaxation of the crystal, in VASP (16 atoms): 1,949 s on 32 vCPUs (Intel Xeon).", "r²SCAN relaxations along the path, in VASP, 8 runs (16 atoms): 1,559 to 14,200 s each on 32 vCPUs (AMD EPYC, Intel Xeon).", "r²SCAN single point at the peak, and a trial of moments, in VASP (16 atoms): 2,672 s on 32 vCPUs (AMD EPYC).", "r²SCAN phonons and stiffness of the unstrained crystal, in VASP (32 atoms): 13,837 s on 32 vCPUs (Intel Xeon).", "r²SCAN phonons and stiffness of the strained crystal, in VASP (16 atoms): 17,286 s on 32 vCPUs (AMD EPYC).", "PBEsol relaxation of the crystal, in VASP (16 atoms): 410 s on 32 vCPUs (AMD EPYC).", "PBEsol relaxations along the path, in VASP, 9 runs (16 atoms): 867 to 4,867 s each on 32 vCPUs (AMD EPYC, Intel Xeon).", "RPBE relaxation of the crystal, in VASP (16 atoms): 354 s on 32 vCPUs (AMD EPYC).", "RPBE relaxations along the path, in VASP, 5 runs (16 atoms): 1,425 to 4,434 s each on 32 vCPUs (AMD EPYC, Intel Xeon)."]}